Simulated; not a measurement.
{"formula": "Ta7Nb3", "space_group": "P2_1/m", "property": "plasma frequency and Fermi velocity", "method": {"name": "r²SCAN", "program": "The DFT code and BoltzTraP2 26.3.1", "known_error": "In our tests on 28 metals, its plasma frequencies missed the measured ones by 13% in the median and were mostly too high, most of all in the magnets Fe and FeSn, at 1.7 and 2.6 times the measured."}, "caution": "Some of these results are doubtful; see the notes after them.", "structure": {"cell": {"a": 8.103, "b": 4.67, "c": 9.911, "beta": 105.9}, "sites": [["Ta", "2e", 0.0502, 0.25, 0.4001], ["Ta", "2e", 0.1525, 0.25, 0.7011], ["Ta", "2e", 0.3507, 0.25, 0.3004], ["Ta", "2e", 0.5501, 0.25, 0.9008], ["Ta", "2e", 0.7484, 0.25, 0.4979], ["Ta", "2e", 0.8511, 0.25, 0.7972], ["Ta", "2e", 0.9485, 0.25, 0.0994], ["Nb", "2e", 0.2474, 0.25, 0.0019], ["Nb", "2e", 0.4511, 0.25, 0.6005], ["Nb", "2e", 0.6504, 0.25, 0.1999]], "relaxed_in": "r²SCAN", "starting_structure": "a guess, made by putting other elements into another crystal's structure, and relaxing or resizing it with learned potentials"}, "values": {"plasma_frequency_eV": null, "rms_fermi_velocity_1e5_m_per_s": null, "resistivity_times_mean_free_path_1e-16_ohm_m2": null}, "ground_state": {"method": "r²SCAN", "program": "dft", "energy_above_hull_meV_per_atom": 9, "magnetic_order": "none"}, "notes_on_the_results": {"notes": ["The sums over the Fermi surface are at 300 K, without spin–orbit coupling. The plasma frequency is Drude's, unscreened. All electrons are taken to have one mean free path λ, which isn't calculated. Correlations that make electrons heavier are left out. The figures below failed a check, so they are only a guide, and aren't given as values.", "The plasma frequency is 6.47 eV at 2° from c, 6.19 at 2° from the normal to the bc plane and 6.10 along b, with a root mean square of 6.25. The root-mean-square velocity is 4.62 × 10⁵ m/s. On their own k-mesh, these sums have 1.27 states per eV and atom at the Fermi level.", "The resistivity times λ is 6.13 × 10⁻¹⁶ Ω m² at 4° from [10−1], 6.41 at 16° from [101] and 6.67 along b, with a harmonic mean of 6.40.", "These figures aren't settled: between the two densest k-meshes that were used, the lowest, the middle and the highest plasma frequency differ by 0.54, 0.38 and 0.45 eV, and their root mean square by 7%.", "These figures fail our check of the slopes at some points, where the interpolated ones are about 13% too shallow."]}, "run_times": {"this_property": ["r²SCAN single point with band energies, 28 runs (20 atoms, 120 k-points): from 21 s (bands at 169 k-points) to 2.9 min (bands at 320 k-points) on 16 vCPUs, summing to 43 min.", "BoltzTraP2, band interpolation and Boltzmann transport, 4 runs (20 atoms): from 4 s (21 bands, 63 irreducible k-points) to 13 s (23 bands, 1,199 irreducible k-points) on 4 vCPUs (Intel Xeon), summing to 29 s.", "BoltzTraP2, band interpolation and Boltzmann transport, 2 runs (20 atoms, 23 bands): 32 s (3,219 irreducible k-points) and 3.8 min (9,223 irreducible k-points) on 32 vCPUs (Intel Xeon).", "Together these used 14 vCPU-hours."]}}